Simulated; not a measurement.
{"formula": "ZrFeC", "space_group": "P-62m", "property": "a calculation that gave no result", "of": {"calculation": "magnetocrystalline anisotropy", "settings": {"functional": "r2SCAN", "self-consistent": false}}, "method": {"name": "magnetocrystalline anisotropy, for the crystal as relaxed in r²SCAN", "program": "dft"}, "notes": ["The remaining notes are on the crystal's structure and ground state.", "r²SCAN can give a metal moments that are too large, or that the real one lacks, and can choose the wrong order."], "caution": "The crystal's structure or ground state is in some doubt; see the notes after the results.", "structure": {"cell": {"a": 6.116, "c": 3.21}, "sites": [["Zr", "3f", 0.408, 0, 0], ["Fe", "3g", 0.7638, 0, 0.5], ["C", "1a", 0, 0, 0], ["C", "2d", "1/3", "2/3", 0.5]], "relaxed_in": "r²SCAN", "starting_structure": "a guess, made by putting other elements into a known structure and scaling its cell"}, "ground_state": {"method": "r²SCAN", "program": "dft", "energy_above_hull_meV_per_atom": 423, "magnetic_order": "antiferromagnetic", "kind_of_order_is_decided_in_this_method": false}, "notes_on_the_results": {"notes": ["The anisotropy is not settled, since the spins' response to spin–orbit coupling comes out unstable. An unstable response may be the method's fault, or the calculated collinear order may be no minimum.", "The remaining notes are on the crystal's structure and ground state.", "The magnetic order is undecided, since the lowest states are too close to rank with confidence.", "In its magnetic order, a distortion strains the crystal by up to 0.3% and shifts atoms by up to 0.02 Å, which is averaged out in the structure that is given."]}, "run_times": {"this_calculation": ["r²SCAN single point with force-theorem magnetic anisotropy, stopped by an error, 3 runs (18 atoms, 216 k-points, spin-polarised): 2.2 to 3.4 min each on 16 vCPUs (AMD EPYC), summing to 8.2 min."]}}